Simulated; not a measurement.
{"film": "amorphous In–Ga oxide (In:Ga = 3:1)", "defect": "one F in place of an O", "method": "Plane-wave PAW DFT in our DFT code, at the one k-point (¼, ¼, ¼) and at the film's own fixed lattice. r²SCAN found the structures, with the middle of a smooth cutoff at 330 eV in the searches and then at 540 eV. HSE06, DD-PBE0 and HISS are single points at those structures, at 510 eV. DD-PBE0 has 1/ε∞ = 0.255 of exact exchange, by the film's calculated ε∞, and HISS is a double range-separated hybrid. An even number of electrons was relaxed without spin, and then tested for a lower magnetic state in r²SCAN, but not in the hybrids. \"HSE06, relaxed\" is no single point, but has each structure converged again in HSE06. At each charge DFT relaxed starting structures about the site. Where a first round of those gave a form of the wanted sort, with an even number of electrons, a learned potential proposed more. The lowest form of that sort was taken, which needn't be the lowest in the cell. Where hops were searched, it then settled, step by step, into any lower minimum that it reaches with its charge kept, either over less than 0.2 eV or, if that minimum is no hop away, by a way no higher than its lowest hop. The film wasn't annealed about it. At +1 it's the ion F⁻ at the chosen O's site, or within 2.5 Å of it. At −1, r²SCAN searched for a form that traps two further electrons on metals, of which one lies within 4.2 Å of that site or of the ion. Where there is none, or the level (+1/−1) lies over the conduction edge, it's a shallow donor as far as this search shows, and any such trap is at most metastable. Its starts had the ion at or beside its site, so that form and level are for an ion that has had no time to diffuse away. Parting into a neutral vacancy and a distant ion is often lower, and is estimated apart, where both were calculated. That adds the vacancy's formation energy to that of the added ion that is its cell's lowest in r²SCAN, with no interaction or barrier. Charge 0 wasn't searched, since all three traps of one electron that we tested gave it to the band in a larger cell. A hop moves the defect by over 1.5 Å, or changes which anions are bonded to each other. It keeps its charge all the way, and in r²SCAN has a barrier back of at least 0.15 eV. Ways on which the charge leaves for a band weren't aimed at, and don't count. A move of under 2.5 Å counts only if the ion both loses a metal and gains one. Changing places with an O was hardly searched. A hop may only cross the void that it's in, and leaving that can take several times as much, so the lowest doesn't show how mobile it is. Its hops were aimed at places between the film's atoms. Most leave its own site vacant, though an O may move in. Those by way of a second vacancy, which may be far lower, weren't searched. A hop's barrier is r²SCAN's highest saddle over the start, with no zero-point energy or correction for images. Where it has several, those within 0.1 eV of that one were tested too, and some lower ones, as where its prefactor is large. Its rate adds the waiting time over any of them that lengthens the wait by a quarter or more in some method. An untested one may still be the slowest. A rate is along that one way, and counts no time in any minimum but the start. A hop's end may fall further. A single hop may be undone, so these aren't the activation energies of diffusion. Rates are from harmonic transition-state theory with quantum modes and no thermal expansion, times Skodje and Truhlar's tunnelling factor for a parabolic barrier. A prefactor is one saddle's rate divided by exp(−barrier/kT), so it includes the zero-point energy, which the barrier leaves out. Every method's rate has r²SCAN's prefactor, in which any other mode within 15 cm⁻¹ of zero counts as 15. A hop is a site's lowest of its sort in r²SCAN, even where the defect would sooner ionise. A site has no value where none of that sort was converged, and may have none where its search suggests a lower one, so those that have one needn't be typical. Nor has it one in a method in which the hop is shallow, with a filled level at its start or a counted saddle over the conduction edge or within 0.3 eV of it. Of a site's hops that end with the same sort of bonds among anions, only the lowest counts, and none does where a lower way was left unjoined. Two sites that lead to one form and hop count once. Each quantity is over the sites that have it in all the methods shown, if there are at least four, and a method that lacks over a fifth of its sites isn't shown. Any groups are by the metals about the defect's anion at the start.", "film's_making": "The film is modelled by 8 cubic, periodic and stoichiometric cells of 180 atoms, with no surface and no hydrogen of their own. A learned potential cooled each from a melt, at 10 K/ps from 1,900 to 700 K, at no pressure. r²SCAN relaxed the cells to zero pressure, though a cube keeps a shear stress of about 1 GPa, and aged them: it put a vacancy (neutral, and +2) or a proton at each O, or a hydride beside each metal atom, relaxed, undid that and relaxed again, and kept any form that was over 0.04 eV lower with no O–O or metal–metal bond. A wider search can still find lower ones. A sputtered or ALD film isn't made so, and its structure may differ.", "known_errors": {"hops": "At 14 sites of seven such defects in two compositions, r²SCAN's search was repeated with about twice the starts and paths. Two, of F and Cl in an O's place, found lower starts and hadn't ended. Of the others' 14 lowest barriers, eight stayed within 0.05 eV, and six fell, by 3 to 23%, so a lower hop is often missed. Converged again in cells four times as large, in r²SCAN at the lower cutoff, 13 barriers moved by 0.06 eV (root mean square; 4% of their mean), and one of them by about 20%. Another, which moves 26 atoms, didn't converge there. At the same structures, 94 r²SCAN barriers, none of them O₂'s, differed in VASP by 0.05 eV (root mean square; 4% of their mean), and the oxide ion's by 9%. Against the RPA at the same structures, 131 barriers of F, Cl, N₂ and the oxide ion differed by 8% in r²SCAN, 4% in HSE06, 5% in DD-PBE0 and 14% in HISS (root mean squares, over their mean of 1.3 eV). These defects' prefactors weren't tested, and nor was the harmonic approximation."}, "lab_check": {"hops": "We know of no measured barrier or rate that is surely this defect's, so these values are unchecked."}, "density_g/cm³": 6.51, "sites": "16 in 8 cells, each an O that was chosen at random, apart from its cell's others", "sites_at_which_a_hop_was_found,_by_charge": {"+1": 16}, "the barrier of the lowest hop found at charge +1 (F moves to another place), in eV": {"sites": 15, "mean": {"r²SCAN": 1.74, "HSE06": 1.72, "DD-PBE0": 1.72, "HISS": 1.74, "HSE06, relaxed": 1.7}, "standard_deviation": {"r²SCAN": 0.55, "HSE06": 0.53, "DD-PBE0": 0.53, "HISS": 0.54, "HSE06, relaxed": 0.52}, "least": {"r²SCAN": 0.5, "HSE06": 0.52, "DD-PBE0": 0.51, "HISS": 0.47, "HSE06, relaxed": 0.5}, "most": {"r²SCAN": 2.43, "HSE06": 2.42, "DD-PBE0": 2.43, "HISS": 2.53, "HSE06, relaxed": 2.42}, "HSE06's_mean_by_the_metals": {"In2Ga": "1.62 at 4 sites", "In3": "2.13 at 4 sites", "In3Ga": "1.22 at 3 sites"}}, "log10 of the rate per second of the lowest hop found at charge +1 (F moves to another place), at 100 °C": {"sites": 15, "mean": {"r²SCAN": -10.5, "HSE06": -10.2, "DD-PBE0": -10.2, "HISS": -10.5, "HSE06, relaxed": -10.0}, "standard_deviation": {"r²SCAN": 7.4, "HSE06": 7.1, "DD-PBE0": 7.1, "HISS": 7.2, "HSE06, relaxed": 7.0}}, "log10 of the rate per second of the lowest hop found at charge +1 (F moves to another place), at 250 °C": {"sites": 15, "mean": {"r²SCAN": -3.7, "HSE06": -3.5, "DD-PBE0": -3.5, "HISS": -3.7, "HSE06, relaxed": -3.4}, "standard_deviation": {"r²SCAN": 5.3, "HSE06": 5.0, "DD-PBE0": 5.0, "HISS": 5.1, "HSE06, relaxed": 5.0}}, "log10 of the rate per second of the lowest hop found at charge +1 (F moves to another place), at 400 °C": {"sites": 15, "mean": {"r²SCAN": 0.1, "HSE06": 0.2, "DD-PBE0": 0.2, "HISS": 0.1, "HSE06, relaxed": 0.3}, "standard_deviation": {"r²SCAN": 4.1, "HSE06": 3.9, "DD-PBE0": 3.9, "HISS": 4.0, "HSE06, relaxed": 3.9}}}